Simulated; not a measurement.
{"series": "Wet etching of SiH(SiH₃)₂–SiH₃ by OH⁻", "what_changes": "the number of explicit waters", "about": "These values are gathered from the members' own records, and the series may have further members that aren't given here. A pair of members is compared in the methods that have both. The methods disagree on it if two put it in opposite orders, each by more than any stated margin, and it's otherwise too close to tell if one is within that margin. Signs are counted likewise. A percentage is null where the mean size is within the margin. Agreement between methods doesn't show that they're right.", "quantities": [{"quantity": "the free-energy barrier at 25 °C, in kJ/mol, as the largest rise from the separate reactants, their complex or an intermediate", "methods_and_checks": ["Each cluster is a free molecule, whose name gives the bond that breaks after a dash, or as atoms 1 and 2 of its SMILES, and one step's rate isn't a film's etch rate. The functionals' values are def2-TZVPD single points by PySCF 2.15.1, in SMD water unless another continuum is named, on B3LYP-D4's structures, which a learned potential proposed, and with B3LYP-D4's vibrations. Any CCSD(T) is Psi4 1.11's DLPNO, with MP2's correction to the basis limit and ωB97M-V's solvation. The separate reactants are the cluster alone, and the etchant with its waters, each at 1 mol/L but for water, which is pure. Every method's barrier is along the path whose top is the lowest found by ωB97M-V, though it may start from a minimum beside that path, and every method's highest free energy is on that same path, which needn't be the lowest by the other methods. These calculations missed their check against measurements. ωB97M-V's barriers are 13 kJ/mol (17%) off on average for molecules in water, and order 49 of 53 clearly different pairs rightly, but its differences are about as far off as the measured ones are large. Against films' etch rates it's 27 kJ/mol (30%) off for Si, Ge and their compounds, and 44 (54%) too low for metals' oxides. It orders only 24 of 35 clear pairs of films rightly, and wrongly makes nitride faster than silica in dilute HF, and Ge slower than Si in H₂O₂.", {"for": ["no further water molecules", "1 further water molecule"], "about": "The continuum alone hydrates a small ion too weakly, so with few waters the separate reactants lie too high, by tens of kJ/mol where there are none, and the levels above them are too low. The barrier can still be much higher, with so little water to carry a proton or hydrate the group that leaves."}, "Water's own path also runs in such a bath, so a barrier above water's doesn't mean that this etchant slows the step."], "members": [{"member": "no further water molecules", "note": "Associative.", "ωB97M-V": 30.3, "PBE0-D3(BJ)": 34.8, "r²SCAN-D4": 28.2, "LC-ωPBE-D3(BJ)": 36.7, "CCSD(T)": 35.1, "ωB97M-V in C-PCM": 24.9}, {"member": "1 further water molecule", "note": "Associative.", "ωB97M-V": 32.1, "PBE0-D3(BJ)": 38.6, "r²SCAN-D4": 33.8, "LC-ωPBE-D3(BJ)": 40.9, "CCSD(T)": 39.9, "ωB97M-V in C-PCM": 32.6}, {"member": "2 further water molecules", "note": "Associative.", "ωB97M-V": 47.7, "PBE0-D3(BJ)": 52.5, "r²SCAN-D4": 52.2, "LC-ωPBE-D3(BJ)": 66.5, "CCSD(T)": 54.5, "ωB97M-V in C-PCM": 38.1}, {"member": "3 further water molecules", "note": "Associative.", "ωB97M-V": 56.9, "PBE0-D3(BJ)": 61.0, "r²SCAN-D4": 58.8, "LC-ωPBE-D3(BJ)": 75.2, "CCSD(T)": 63.8, "ωB97M-V in C-PCM": 48.9}, {"member": "4 further water molecules", "note": "Associative.", "ωB97M-V": 63.6, "PBE0-D3(BJ)": 67.0, "r²SCAN-D4": 70.4, "LC-ωPBE-D3(BJ)": 82.3, "CCSD(T)": 74.4, "ωB97M-V in C-PCM": 55.5}, {"member": "6 further water molecules", "note": "Associative.", "ωB97M-V": 66.4, "PBE0-D3(BJ)": 69.4, "r²SCAN-D4": 72.4, "LC-ωPBE-D3(BJ)": 87.0, "ωB97M-V in C-PCM": 63.9}], "agreement": {"margin": 4.0, "all methods": {"on_each_member's_sign": {"agree": 6, "disagree": 0}, "on_each_pair's_order": {"agree": 13, "disagree": 0, "too_close_to_tell": 2}}, "PBE0-D3(BJ) against ωB97M-V": {"on_each_member's_sign": {"agree": 6, "disagree": 0}, "on_each_pair's_order": {"agree": 13, "disagree": 0, "too_close_to_tell": 2}, "mean_difference": 4.38, "mean_absolute_difference_as_percent_of_the_mean_size": 8.9, "mean_absolute_difference_in_changes_between_members_as_percent_of_their_mean_size": 7.8}, "r²SCAN-D4 against ωB97M-V": {"on_each_member's_sign": {"agree": 6, "disagree": 0}, "on_each_pair's_order": {"agree": 13, "disagree": 0, "too_close_to_tell": 2}, "mean_difference": 3.13, "mean_absolute_difference_as_percent_of_the_mean_size": 7.7, "mean_absolute_difference_in_changes_between_members_as_percent_of_their_mean_size": 21.1}, "LC-ωPBE-D3(BJ) against ωB97M-V": {"on_each_member's_sign": {"agree": 6, "disagree": 0}, "on_each_pair's_order": {"agree": 13, "disagree": 0, "too_close_to_tell": 2}, "mean_difference": 15.3, "mean_absolute_difference_as_percent_of_the_mean_size": 30.8, "mean_absolute_difference_in_changes_between_members_as_percent_of_their_mean_size": 35.7}, "ωB97M-V in C-PCM against ωB97M-V": {"on_each_member's_sign": {"agree": 6, "disagree": 0}, "on_each_pair's_order": {"agree": 13, "disagree": 0, "too_close_to_tell": 2}, "mean_difference": -5.52, "mean_absolute_difference_as_percent_of_the_mean_size": 11.5, "mean_absolute_difference_in_changes_between_members_as_percent_of_their_mean_size": 24.6}, "CCSD(T) against ωB97M-V": {"on_each_member's_sign": {"agree": 5, "disagree": 0}, "on_each_pair's_order": {"agree": 9, "disagree": 0, "too_close_to_tell": 1}, "mean_difference": 7.42, "mean_absolute_difference_as_percent_of_the_mean_size": 16.1, "mean_absolute_difference_in_changes_between_members_as_percent_of_their_mean_size": 14.2}}}, {"quantity": "the path's highest free energy above the separate reactants at 25 °C, in kJ/mol", "methods_and_checks": ["Each cluster is a free molecule, whose name gives the bond that breaks after a dash, or as atoms 1 and 2 of its SMILES, and one step's rate isn't a film's etch rate. The functionals' values are def2-TZVPD single points by PySCF 2.15.1, in SMD water unless another continuum is named, on B3LYP-D4's structures, which a learned potential proposed, and with B3LYP-D4's vibrations. Any CCSD(T) is Psi4 1.11's DLPNO, with MP2's correction to the basis limit and ωB97M-V's solvation. The separate reactants are the cluster alone, and the etchant with its waters, each at 1 mol/L but for water, which is pure. Every method's barrier is along the path whose top is the lowest found by ωB97M-V, though it may start from a minimum beside that path, and every method's highest free energy is on that same path, which needn't be the lowest by the other methods. These calculations missed their check against measurements. ωB97M-V's barriers are 13 kJ/mol (17%) off on average for molecules in water, and order 49 of 53 clearly different pairs rightly, but its differences are about as far off as the measured ones are large. Against films' etch rates it's 27 kJ/mol (30%) off for Si, Ge and their compounds, and 44 (54%) too low for metals' oxides. It orders only 24 of 35 clear pairs of films rightly, and wrongly makes nitride faster than silica in dilute HF, and Ge slower than Si in H₂O₂.", {"for": ["no further water molecules", "1 further water molecule"], "about": "The continuum alone hydrates a small ion too weakly, so with few waters the separate reactants lie too high, by tens of kJ/mol where there are none, and the levels above them are too low. The barrier can still be much higher, with so little water to carry a proton or hydrate the group that leaves."}, "Water's own path also runs in such a bath, so a barrier above water's doesn't mean that this etchant slows the step."], "members": [{"member": "no further water molecules", "ωB97M-V": 30.3, "PBE0-D3(BJ)": 34.8, "r²SCAN-D4": 28.2, "LC-ωPBE-D3(BJ)": 36.7, "CCSD(T)": 35.1, "ωB97M-V in C-PCM": 21.2}, {"member": "1 further water molecule", "ωB97M-V": 32.1, "PBE0-D3(BJ)": 38.6, "r²SCAN-D4": 33.8, "LC-ωPBE-D3(BJ)": 40.9, "CCSD(T)": 39.9, "ωB97M-V in C-PCM": 32.6}, {"member": "2 further water molecules", "ωB97M-V": 47.7, "PBE0-D3(BJ)": 52.5, "r²SCAN-D4": 52.2, "LC-ωPBE-D3(BJ)": 66.5, "CCSD(T)": 54.5, "ωB97M-V in C-PCM": 38.1}, {"member": "3 further water molecules", "ωB97M-V": 56.9, "PBE0-D3(BJ)": 61.0, "r²SCAN-D4": 58.8, "LC-ωPBE-D3(BJ)": 75.2, "CCSD(T)": 63.8, "ωB97M-V in C-PCM": 48.9}, {"member": "4 further water molecules", "ωB97M-V": 63.6, "PBE0-D3(BJ)": 67.0, "r²SCAN-D4": 70.4, "LC-ωPBE-D3(BJ)": 82.3, "CCSD(T)": 74.4, "ωB97M-V in C-PCM": 55.5}, {"member": "6 further water molecules", "ωB97M-V": 66.4, "PBE0-D3(BJ)": 69.4, "r²SCAN-D4": 72.4, "LC-ωPBE-D3(BJ)": 87.0, "ωB97M-V in C-PCM": 63.9}], "agreement": {"margin": 4.0, "all methods": {"on_each_member's_sign": {"agree": 6, "disagree": 0}, "on_each_pair's_order": {"agree": 13, "disagree": 0, "too_close_to_tell": 2}}, "PBE0-D3(BJ) against ωB97M-V": {"on_each_member's_sign": {"agree": 6, "disagree": 0}, "on_each_pair's_order": {"agree": 13, "disagree": 0, "too_close_to_tell": 2}, "mean_difference": 4.38, "mean_absolute_difference_as_percent_of_the_mean_size": 8.9, "mean_absolute_difference_in_changes_between_members_as_percent_of_their_mean_size": 7.8}, "r²SCAN-D4 against ωB97M-V": {"on_each_member's_sign": {"agree": 6, "disagree": 0}, "on_each_pair's_order": {"agree": 13, "disagree": 0, "too_close_to_tell": 2}, "mean_difference": 3.13, "mean_absolute_difference_as_percent_of_the_mean_size": 7.7, "mean_absolute_difference_in_changes_between_members_as_percent_of_their_mean_size": 21.1}, "LC-ωPBE-D3(BJ) against ωB97M-V": {"on_each_member's_sign": {"agree": 6, "disagree": 0}, "on_each_pair's_order": {"agree": 13, "disagree": 0, "too_close_to_tell": 2}, "mean_difference": 15.3, "mean_absolute_difference_as_percent_of_the_mean_size": 30.8, "mean_absolute_difference_in_changes_between_members_as_percent_of_their_mean_size": 35.7}, "ωB97M-V in C-PCM against ωB97M-V": {"on_each_member's_sign": {"agree": 6, "disagree": 0}, "on_each_pair's_order": {"agree": 13, "disagree": 0, "too_close_to_tell": 2}, "mean_difference": -6.13, "mean_absolute_difference_as_percent_of_the_mean_size": 12.7, "mean_absolute_difference_in_changes_between_members_as_percent_of_their_mean_size": 24.8}, "CCSD(T) against ωB97M-V": {"on_each_member's_sign": {"agree": 5, "disagree": 0}, "on_each_pair's_order": {"agree": 9, "disagree": 0, "too_close_to_tell": 1}, "mean_difference": 7.42, "mean_absolute_difference_as_percent_of_the_mean_size": 16.1, "mean_absolute_difference_in_changes_between_members_as_percent_of_their_mean_size": 14.2}}}]}